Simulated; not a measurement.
{"reaction": "YCp3 + AlH3 → YHCp2 + AlH2Cp", "what": "Exchange of ligands in the gas: Cp on Y changes places with H on the Al of AlH3.", "abbreviations": {"Cp": "cyclopentadienyl, C5H5"}, "about": "One reaction of two uncharged molecules in the gas. The first is a precursor for atomic layer or chemical vapour deposition, a fragment of one or the product of its earlier exchanges, and the other a co-reactant, etchant, by-product or radical that it may meet. Such reactions run where doses overlap, and are only analogues of those on a surface. The reaction was listed by rule, so the same pair may react faster in another way, and its molecules may never have been made. Each is taken as a monomer, though some, such as BH3 and many of Al's, dimerise. Formulas show which atoms are joined, and no multiple bonds.", "method": {"program": "PySCF 2.15.1, in Gaussian basis sets with density fitting. Elements beyond Kr have scalar-relativistic core potentials, and lighter ones no relativity.", "search": "The learned potential OrbMol-v2 searched each molecule's shapes, conformers and spins. It sought the path from random guesses with the bonds half made, and by drawing the free molecules together, and followed each saddle down on both sides. Isomers of one complex are taken to interconvert freely.", "structures": "The lowest few forms of each molecule and the lowest path's saddles were relaxed in ωB97X-D3(BJ), in def2-TZVP with def2-SVP on C and H. So were that path's intermediates, and the reactants' complex and the deepest one where the potential binds them by over 34 kJ/mol, in one whole spin. That functional also gave the harmonic vibrations (by finite differences), the dipoles, the Mayer bond orders and the Hirshfeld charges, whose free atoms are spherical, spin-restricted Hartree–Fock ones.", "energies": "Single points on those structures in def2-TZVPD, with no counterpoise correction. ωB97M-V is the main method, and each molecule has the spin that is lowest in it. Open shells are unrestricted, and so is a singlet saddle, pair's complex or molecule with a partly filled d shell, where ωB97X-D3(BJ) finds that lower. Those states were tested for stability only in that functional, from which the others start. The d⁰ molecules of Cr, Ru and Os were tested too, unless a doubt says otherwise, but are taken as open shells only where all four functionals prefer that by 8 kJ/mol or more, since exact exchange favours it. Other singlet molecules are restricted and untested. r²SCAN has no exact exchange, and usually puts barriers too low. Spin–orbit coupling is left out, but for the levels of free O, OH and halogen atoms, which are from separate first-order PBE0 runs in our DFT code.", "thermal_terms": "Ideal gases at 1 bar, of rigid rotors with unscaled harmonic vibrations, each in one conformer. The entropy of modes under about 100 cm⁻¹ is damped by Grimme's formula. All the methods share these terms.", "rates": "Transition-state theory from the free reactants over each saddle, with Eckart's tunnelling. That is in series with their meeting, as hard spheres 5 Å across, and with the products' parting, by detailed balance with such a meeting (or for a single product, with its falling apart at kT/h). They're forward rates, in the limit of high pressure, with any complex in a steady state. An error of 10 kJ/mol changes one eightfold at 300 °C. The shared entropies' error can be tenfold too, and isn't in the spread."}, "known_errors": ["Against measurements on small molecules, ωB97M-V missed three of our five marks. Its reaction enthalpies are off by 7 kJ/mol on average (8%) in 27 cases with no transition metal, which passed, and by 20 (24%) in 14 with one, which missed. Its 16 rates of abstraction are off threefold on average, which passed. Its 12 other rates are off twentyfold, and their changes between like cases by 106%, which missed. The worst are its only two of transition metals: Ti(NMe2)4 with NH3 is ten million times too slow, for no known reason, and Fe(CO)4 with H2, which changes spin, 20,000 times too fast. Its 20 activation energies are off by 7 kJ/mol (42%), which missed. In that order CCSD(T), which lacks that Ti case, is off by 6%, 16%, elevenfold, eightfold and 21%. Four more cases have no calculated rate. Nearly all the rates are of silanes and germanes, and none is of Mo, W, Ru, Rh or Ir, nor of an exchange between centres, a silylation, an addition to an oxo or a transfer of O.", "In 47 random cases with a rate, most of them small, a separate search from other random starts gave one over ten times higher in 1 (2%), by 300,000 times, and over ten times lower in 2.", "DFT refines only the potential's lowest saddle for a stage, unless that fails. "], "molecules": {"YCp3": {"spin": "singlet", "reacting_bonds": ["Y–C 2.64 Å, order 0.29; summed over that group's 5 donor atoms, 1.49"], "charges_e": ["Y +0.56"], "dipole_D": 0.02, "symmetry_number": 3}, "AlH3": {"spin": "singlet", "reacting_bonds": ["Al–H 1.59 Å, order 0.95"], "charges_e": ["Al +0.49"], "dipole_D": 0.0, "symmetry_number": 6}, "YHCp2": {"spin": "singlet", "reacting_bonds": ["Y–H 2.01 Å, order 0.95"], "charges_e": ["Y +0.54"], "dipole_D": 2.44, "symmetry_number": 1}, "AlH2Cp": {"spin": "singlet", "reacting_bonds": ["Al–C 2.23 Å, order 0.35; summed over that group's 5 donor atoms, 1.88"], "charges_e": ["Al +0.40"], "dipole_D": 1.88, "symmetry_number": 1}}, "reaction_enthalpy_at_298_K_kJ_mol": {"ωB97M-V": 98.5, "PW6B95-D3(BJ)": 99.7, "PBE0-D3(BJ)": 90.2, "r²SCAN-D4": 92.0, "range": "9.5 kJ/mol, 10% of their mean size", "signs": "agree"}, "of_which_zero_point_kJ_mol": -3.3, "reaction_entropy_at_298_K_J_mol_K": 79.0, "ωB97M-V_reaction_free_energy_at_1_bar_kJ_mol": {"100 °C": 69.2, "200 °C": 61.5, "300 °C": 53.8, "400 °C": 46.2}, "paths": [{"whole_spin": "singlet", "tries": 100, "path": "The lowest found. A lower one may exist.", "stages": [{"no_barrier": "On the potential the free reactants can fall together into an intermediate with both the old and the new bonds with no barrier. ωB97X-D3(BJ) single points at 19 places on that approach, from +7 to -114 kJ/mol over those molecules in their lowest spins, show none over 4 kJ/mol, though one between two of them wouldn't show, and that functional and basis tend to bind more than ωB97M-V does."}, {"no_barrier": "On the potential the free products can fall together into an intermediate with both the old and the new bonds with no barrier. ωB97X-D3(BJ) single points at 20 places on that approach, from +7 to -209 kJ/mol over those molecules in their lowest spins, show none over 4 kJ/mol, though one between two of them wouldn't show, and that functional and basis tend to bind more than ωB97M-V does."}], "lowest_complexes_found": [{"what": "an intermediate with both the old and the new bonds", "enthalpy_over_the_free_reactants_at_298_K_kJ_mol": {"ωB97M-V": -85.0, "PW6B95-D3(BJ)": -86.3, "PBE0-D3(BJ)": -98.0, "r²SCAN-D4": -99.8, "range": "14.8 kJ/mol, 16% of their mean size", "signs": "agree"}, "entropy_at_298_K_J_mol_K": -129.0, "parting": ["Y–C 2.64 Å, order 0.33; summed over that group's 5 donor atoms, 0.66", "Al–H 1.64 Å, order 0.54"], "forming": ["Y–H 2.10 Å, order 0.40", "Al–C 2.12 Å, order 0.56; summed over that group's 5 donor atoms, 0.70"], "other_bonds_between_the_two": ["Y–Al 3.37 Å, order 0.22"], "charge_on_the_first_reactants_atoms_e": 0.2}, {"what": "the reactants' complex", "enthalpy_over_the_free_reactants_at_298_K_kJ_mol": {"ωB97M-V": -52.8, "PW6B95-D3(BJ)": -55.0, "PBE0-D3(BJ)": -57.5, "r²SCAN-D4": -57.6, "range": "4.8 kJ/mol, 9% of their mean size", "signs": "agree"}, "entropy_at_298_K_J_mol_K": -136.2, "parting": ["Y–C 2.67 Å, order 0.28; summed over that group's 5 donor atoms, 1.26", "Al–H 1.59 Å, order 0.95"], "forming": ["Y–H 5.30 Å, order 0.00", "Al–C 2.33 Å, order 0.28; summed over that group's 5 donor atoms, 0.38"], "charge_on_the_first_reactants_atoms_e": 0.3}]}], "rates": {"no_saddle": "The methods enter only by the reaction's free energy, so their agreement says nothing of the rate's error.", "°C": [100, 200, 300, 400], "log10_rate_constant_cm3_per_molecule_and_s": {"ωB97M-V": [-19.2, -16.3, -14.4, -13.0], "PW6B95-D3(BJ)": [-19.4, -16.4, -14.5, -13.1], "PBE0-D3(BJ)": [-18.1, -15.4, -13.6, -12.4], "r²SCAN-D4": [-18.3, -15.6, -13.8, -12.5], "range": [1.3, 1.0, 0.9, 0.7]}, "ωB97M-V_log10_chance_per_collision": [-9.9, -7.0, -5.1, -3.8], "ωB97M-V_limited_at_300_°C_by": "the products' parting, so this is only a ceiling, and the need to line up can make the real rate far lower"}, "run_times": ["search over shapes, conformers and spins, with the learned potential OrbMol-v2 (31 atoms): 227 s on 16 vCPUs (AMD EPYC).", "ωB97X-D3(BJ) relaxations and vibrations, and single points in four functionals, in PySCF (31 atoms): 5,385 s on 16 vCPUs (AMD EPYC).", "search over shapes, conformers and spins, with the learned potential OrbMol-v2, 3 runs (4 to 22 atoms): 13 to 107 s each on 4 vCPUs (AMD EPYC, Intel Xeon).", "ωB97X-D3(BJ) relaxations and vibrations, and single points in four functionals, in PySCF, 2 runs (4 to 13 atoms): 15 to 369 s each on 4 vCPUs (AMD EPYC, Intel Xeon).", "ωB97X-D3(BJ) relaxations and vibrations, and single points in four functionals, in PySCF (22 atoms): 2,608 s on 8 vCPUs (AMD EPYC).", "search for a reaction's path, with the learned potential OrbMol-v2 (35 atoms): 1,269 s on 16 vCPUs (Intel Xeon).", "ωB97X-D3(BJ) single points along a path, in PySCF, 2 runs (35 atoms): 628 to 1,333 s each on 16 vCPUs (AMD EPYC).", "ωB97X-D3(BJ) relaxation of a complex, its vibrations, and single points in four functionals, in PySCF, 2 runs (35 atoms): 7,465 to 8,898 s each on 16 vCPUs (AMD EPYC)."]}